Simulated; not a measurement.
{"series": "Paramagnetic pairs with C on a site of N in cubic BN, at the charge -1", "what_changes": "its partner (a small v is a vacancy)", "about": "These values are gathered from the members' own records, and the series may have further members that aren't given here. A pair of members is compared in the methods that have both. The methods disagree on it if two put it in opposite orders, each by more than any stated margin, and it's otherwise too close to tell if one is within that margin. Signs are counted likewise. A percentage is null where the mean size is within the margin. Agreement between methods doesn't show that they're right.", "quantities": [{"quantity": "the principal hyperfine coupling of ¹¹B, for the shell and along the axis where it's largest in HSE06, in MHz", "methods_and_checks": ["These are calculated by DFT in VASP, in HSE06, a dielectric-dependent PBE0, r²SCAN and PBEsol, all at HSE06's static structure, with no spin–orbit coupling. Even in the hybrids, a small isotropic part can be off by tens of per cent or more for that reason, as each record's tests on radicals show. Each cell has one k-point. For the same spin density a coupling goes as 1/S. Against measured couplings, HSE06's median error in size was 7% for nuclei other than transition-metal guests' own, which passed our check, and 39% for those, which missed it: d³ and d⁵ ions were too small, and the d⁷ and d⁸ ions of Co, Ni and Cu too large."], "members": [{"member": "Be_B, S = 1/2", "HSE06": -17.7, "DD-PBE0": -17.4, "r²SCAN": -20.6, "PBEsol": -13.6}, {"member": "C_N, S = 1/2", "HSE06": 57.7, "DD-PBE0": 57.4, "r²SCAN": 55.7, "PBEsol": 50.3}, {"member": "H_i, S = 1/2", "note": "never the lowest charge", "HSE06": 133.0, "DD-PBE0": 132.0, "r²SCAN": 172.0, "PBEsol": 93.8}, {"member": "Mg_B, S = 1/2", "HSE06": -26.5, "DD-PBE0": -26.0, "r²SCAN": -30.2, "PBEsol": -20.7}, {"member": "v_B, S = 1/2"}, {"member": "v_N, S = 1/2", "HSE06": 234.0, "DD-PBE0": 232.0, "r²SCAN": 271.0, "PBEsol": 197.0}]}, {"quantity": "the principal hyperfine coupling of ¹⁴N, for the shell and along the axis where it's largest in HSE06, in MHz", "methods_and_checks": ["These are calculated by DFT in VASP, in HSE06, a dielectric-dependent PBE0, r²SCAN and PBEsol, all at HSE06's static structure, with no spin–orbit coupling. Even in the hybrids, a small isotropic part can be off by tens of per cent or more for that reason, as each record's tests on radicals show. Each cell has one k-point. For the same spin density a coupling goes as 1/S. Against measured couplings, HSE06's median error in size was 7% for nuclei other than transition-metal guests' own, which passed our check, and 39% for those, which missed it: d³ and d⁵ ions were too small, and the d⁷ and d⁸ ions of Co, Ni and Cu too large."], "members": [{"member": "Be_B, S = 1/2", "HSE06": 16.8, "DD-PBE0": 16.7, "r²SCAN": 18.3, "PBEsol": 15.5}, {"member": "C_N, S = 1/2", "HSE06": 11.4, "DD-PBE0": 11.3, "r²SCAN": 12.9, "PBEsol": 10.0}, {"member": "H_i, S = 1/2", "note": "never the lowest charge", "HSE06": 45.5, "DD-PBE0": 45.1, "r²SCAN": 45.5, "PBEsol": 37.7}, {"member": "Mg_B, S = 1/2", "HSE06": 22.4, "DD-PBE0": 22.2, "r²SCAN": 23.9, "PBEsol": 20.9}, {"member": "v_B, S = 1/2"}, {"member": "v_N, S = 1/2", "r²SCAN": 12.9}]}]}